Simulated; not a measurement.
{"formula": "Cs2LiHg3F12", "space_group": "R-3", "property": "effective masses", "method": {"name": "r²SCAN without spin–orbit coupling or phonons, as the bare bands' conductivity masses, averaged over each edge's carriers at 300 K", "program": "The DFT code and BoltzTraP2 26.3.1"}, "notes": ["A carrier's mass is the harmonic mean over directions.", "The distance to the next band is the least at one k-point, among the states within 0.1 eV of the edge.", "Spin–orbit coupling on its heavy atoms can change the masses markedly.", "The moments are held in their order, which a real crystal may have lost at 300 K. Another order, even of nearly the same energy, can halve or double a heavy mass.", "Values are capped at 50 mₑ. A heavier mass is only rough, and the interpolation's noise can make it far too light.", "The remaining notes are on the crystal's structure and ground state.", "r²SCAN can choose the wrong magnetic order, or give one to a crystal that really has none."], "caution": "Some of these results are doubtful; see the notes after them.", "structure": {"cell": {"a": 7.886, "c": 17.256}, "sites": [["Cs", "6c", 0, 0, 0.3703], ["Li", "3a", 0, 0, 0], ["Hg", "9d", 0.5, 0, 0.5], ["F", "18f", 0.0015, 0.2083, 0.0695], ["F", "18f", 0.0726, 0.4952, 0.8937]], "relaxed_in": "r²SCAN", "starting_structure": "a guess, made by putting other elements into another crystal's structure, and relaxing or resizing it with learned potentials"}, "values": {"electron_mass_mₑ": 35, "electron_masses_by_direction_mₑ": {"in the ab plane": 24, "along c": "over 50"}, "electron_density_of_states_mass_mₑ": 23, "effective_density_of_conduction_states_at_300_K_per_cm3": 2.8e+21, "distance_to_the_next_conduction_band_of_its_spin_eV": 0.0, "hole_mass_mₑ": 38, "hole_masses_by_direction_mₑ": {"in the ab plane": 25, "along c": "over 50"}, "hole_density_of_states_mass_mₑ": 23, "effective_density_of_valence_states_at_300_K_per_cm3": 2.7e+21, "distance_to_the_next_valence_band_of_its_spin_eV": 0.0}, "ground_state": {"method": "r²SCAN", "program": "dft", "energy_above_hull_meV_per_atom": 0, "magnetic_order": "antiferromagnetic"}, "notes_on_the_results": {"notes": ["Electrons: 23.5 mₑ in the ab plane and 1100 along c, with a harmonic mean of 34.9. Their density-of-states mass, with all bands and valleys, is 23.3 mₑ. At the edge's own wavevector, the next band of its spin lies 0.03 eV higher. Among the states within 0.1 eV of the edge, that vertical distance falls to zero.", "Holes: 25.3 mₑ in the ab plane and 1100 along c, with a harmonic mean of 37.5. Their density-of-states mass, with all bands and valleys, is 22.6 mₑ. Two bands of one spin meet at the edge, to within 5 meV.", "The gap of these bands, 1.00 eV, is well under HSE06's, 2.30, so their edges may be other states than the real ones, or have other shapes.", "The magnetic cell is twice as large as the crystal's primitive cell. That folds the bands, so the next band can be the same one, brought from another wavevector.", "A check of the slopes at some points suggests that the interpolation makes the holes about 9% too heavy.", "The remaining notes are on the crystal's structure and ground state.", "At its size, the gap in r²SCAN is typically 20 to 40% too narrow, by our tests, and can be under half the real one."], "on_the_method": {"known_error": "We have no test on magnets or on bands as narrow as its electrons' and holes', whose masses depend strongly on the functional, and whose real carriers often hop as small polarons."}}, "run_times": {"this_property": ["r²SCAN single point with band energies, 7 runs (36 atoms, 81 k-points, spin-polarised): from 26 s (bands at 1 k-point) to 3.2 min (bands at 160 k-points) on 16 vCPUs, summing to 12 min.", "BoltzTraP2, band interpolation and Boltzmann transport (36 atoms, 12 bands, 48 irreducible k-points): 7 s on 4 vCPUs (Intel Xeon).", "Together these used 3.3 vCPU-hours."]}}